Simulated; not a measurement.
{"formula": "Cs4TlBr6", "space_group": "R-3", "property": "Bader charges", "method": {"name": "r²SCAN+rVV10, with Bader's analysis of the density", "program": "our DFT code", "known_error": "In our tests on over 100 crystals, our DFT code's and VASP's mean charges of an element differed by 0.01 e in the median, and by about 0.3 e at most, in perchlorates, where our DFT code's match a calculation with all the electrons."}, "notes": ["Sites are numbered by element in the order of the structure's list, and are given only where an element's atoms differ by 0.05 e or more.", "A Bader charge is not an oxidation state: in a salt it's usually smaller, and in an alloy it also counts how the atoms share the space.", "Our own script averages the atoms' charges, and gives any maximum of the density on a bond between two like atoms of a non-metal or metalloid to those atoms.", "The values leave out spin–orbit coupling."], "caution": "The crystal's structure or ground state is in some doubt; see the notes after the results.", "values": {"mean_charges_e": {"Cs": 0.84, "Tl": 0.88, "Br": -0.71}, "charges_of_unlike_sites_e": {"Tl1": 0.61, "Tl2": 1.15, "Br1": -0.79, "Br2": -0.62}, "mean_basin_volumes_Å3": {"Cs": 39.3, "Tl": 25.0, "Br": 42.5}}, "structure": {"cell": {"a": 13.605, "c": 17.228}, "sites": [["Cs", "6c", 0, 0, 0.2433], ["Cs", "18f", 0.0111, 0.3871, 0.747], ["Tl", "3a", 0, 0, 0], ["Tl", "3b", 0, 0, 0.5], ["Br", "18f", 0.0264, 0.207, 0.8903], ["Br", "18f", 0.0333, 0.8514, 0.4067]], "relaxed_in": "r²SCAN+rVV10", "starting_structure": "a guess, made by putting other elements into another crystal's structure, and relaxing or resizing it with learned potentials"}, "ground_state": {"method": "r²SCAN+rVV10", "program": "our DFT code", "energy_above_hull_meV_per_atom": 22, "magnetic_order": "none"}, "notes_on_the_results": {"notes": ["The basins leave out 5% of the cell, where the density is under 0.001 electrons per bohr³.", "The remaining notes are on the crystal's structure and ground state.", "Learned potentials relaxed some other structures of this formula and put them higher, and DFT didn't calculate them, so one may still be lower.", "At its size, the gap in r²SCAN+rVV10 is typically 20 to 40% too narrow, by our tests, and can be under half the real one."]}, "run_times": {"this_property": ["Our DFT code, r²SCAN+rVV10 single point with Bader charges (22 atoms, 54 k-points): 22 s on 16 vCPUs (Intel Xeon)."]}}